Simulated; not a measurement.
{"series": "Adsorption of the compounds SiX4 on fluorinated rutile SnO₂(110), with 4.7 terminal F and 4.7 bridging F per nm²", "what_changes": "the ligands", "about": "These values are gathered from the members' own records, and the series may have further members that aren't given here. A pair of members is compared in the methods that have both. The methods disagree on it if two put it in opposite orders, each by more than any stated margin, and it's otherwise too close to tell if one is within that margin. Signs are counted likewise. A percentage is null where the mean size is within the margin. Agreement between methods doesn't show that they're right.", "quantities": [{"quantity": "adsorption energy, in eV", "methods_and_checks": ["Plane-wave PAW DFT, with one adsorbate in a periodic slab's cell. A learned potential proposed the poses, r²SCAN+rVV10 relaxed the best, and the other functionals took its lowest structure, which they relaxed again on metals and left as it was elsewhere, so another form may be lower in them. Each value is for the lowest structure found in which the adsorbate stays whole, counted from the clean slab and the free adsorbate, and is negative for binding. A member that reacted in every start, or in effect in its lowest structure, is missing. Reactions weren't searched for and no barrier was calculated, so a member with no remark on a lower product may be only metastable too. Members can also differ in their cell, as each one's coverage shows, and unlike surfaces in their slab's thickness and in how fully they're ended."], "members": [{"member": "SiH4", "note": "0.8 per nm²; no bond to the surface; the search also met a lower product of a reaction, at -1.65 eV in r²SCAN+rVV10; that product may have a partly filled band, so its energy may depend more than usual on the coverage; its class is unchecked against measurements; its own record has a doubt", "r²SCAN+rVV10": -0.22, "rev-vdW-DF2": -0.19, "RPBE-D3": -0.18, "HSE06-D3": -0.26, "ωB97M-V": -0.23}, {"member": "SiF4", "note": "0.8 per nm²; no bond to the surface; its class is unchecked against measurements", "r²SCAN+rVV10": -0.4, "rev-vdW-DF2": -0.24, "RPBE-D3": -0.2, "HSE06-D3": -0.34, "ωB97M-V": -0.36}, {"member": "SiCl4", "note": "0.8 per nm²; no bond to the surface; the search also met a lower product of a reaction, at -1.22 eV in r²SCAN+rVV10; its class is unchecked against measurements", "r²SCAN+rVV10": -0.45, "rev-vdW-DF2": -0.35, "RPBE-D3": -0.35, "HSE06-D3": -0.53, "ωB97M-V": -0.46}, {"member": "SiMe4", "note": "0.8 per nm²; no bond to the surface; the search also met a lower product of a reaction, at -2.20 eV in r²SCAN+rVV10; that product may have a partly filled band, so its energy may depend more than usual on the coverage; its class is unchecked against measurements; its own record has a doubt", "r²SCAN+rVV10": -0.51, "rev-vdW-DF2": -0.5, "RPBE-D3": -0.49, "HSE06-D3": -0.49}, {"member": "Si(OEt)4", "note": "0.8 per nm²; no bond to the surface; its class is unchecked against measurements; its own record has a doubt", "r²SCAN+rVV10": -0.9, "rev-vdW-DF2": -0.86, "RPBE-D3": -0.86, "HSE06-D3": -0.86}], "agreement": {"margin": 0.05, "all methods": {"on_each_member's_sign": {"agree": 5, "disagree": 0}, "on_each_pair's_order": {"agree": 7, "disagree": 0, "too_close_to_tell": 3}}, "rev-vdW-DF2 against r²SCAN+rVV10": {"on_each_member's_sign": {"agree": 5, "disagree": 0}, "on_each_pair's_order": {"agree": 8, "disagree": 0, "too_close_to_tell": 2}, "mean_difference": 0.068, "mean_absolute_difference_as_percent_of_the_mean_size": 13.7, "mean_absolute_difference_in_changes_between_members_as_percent_of_their_mean_size": 25.2}, "RPBE-D3 against r²SCAN+rVV10": {"on_each_member's_sign": {"agree": 5, "disagree": 0}, "on_each_pair's_order": {"agree": 8, "disagree": 0, "too_close_to_tell": 2}, "mean_difference": 0.08, "mean_absolute_difference_as_percent_of_the_mean_size": 16.1, "mean_absolute_difference_in_changes_between_members_as_percent_of_their_mean_size": 28.6}, "HSE06-D3 against r²SCAN+rVV10": {"on_each_member's_sign": {"agree": 5, "disagree": 0}, "on_each_pair's_order": {"agree": 8, "disagree": 0, "too_close_to_tell": 2}, "mean_difference": 0.0, "mean_absolute_difference_as_percent_of_the_mean_size": 9.7, "mean_absolute_difference_in_changes_between_members_as_percent_of_their_mean_size": 24.5}, "ωB97M-V against r²SCAN+rVV10": {"on_each_member's_sign": {"agree": 3, "disagree": 0}, "on_each_pair's_order": {"agree": 2, "disagree": 0, "too_close_to_tell": 1}, "mean_difference": 0.00667, "mean_absolute_difference_as_percent_of_the_mean_size": 5.6, "mean_absolute_difference_in_changes_between_members_as_percent_of_their_mean_size": 21.7}}}]}